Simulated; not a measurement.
{"reaction": "SiH(N(CH3)2)(NH2)2 + NH3 → Si(N(CH3)2)(NH2)3 + H2", "what": "Protolysis in the gas: the NH2 of NH3 takes the place of H on Si, and that leaves with its H.", "about": "One reaction of two uncharged molecules in the gas. The first is a precursor for atomic layer or chemical vapour deposition, a fragment of one or the product of its earlier exchanges, and the other a co-reactant, etchant, by-product or radical that it may meet. Such reactions run where doses overlap, and are only analogues of those on a surface. The reaction was listed by rule, so the same pair may react faster in another way, and its molecules may never have been made. Each is taken as a monomer, though some, such as BH3 and many of Al's, dimerise. Formulas show which atoms are joined, and no multiple bonds.", "method": {"program": "PySCF 2.15.1, in Gaussian basis sets with density fitting. Elements beyond Kr have scalar-relativistic core potentials, and lighter ones no relativity.", "search": "The learned potential OrbMol-v2 searched each molecule's shapes, conformers and spins. It sought the path from random guesses with the bonds half made, and by drawing the free molecules together, and followed each saddle down on both sides. Isomers of one complex are taken to interconvert freely.", "structures": "The lowest few forms of each molecule and the lowest path's saddles were relaxed in ωB97X-D3(BJ), in def2-TZVP with def2-SVP on C and H. So were that path's intermediates, and the reactants' complex and the deepest one where the potential binds them by over 34 kJ/mol, in one whole spin. That functional also gave the harmonic vibrations (by finite differences), the dipoles, the Mayer bond orders and the Hirshfeld charges, whose free atoms are spherical, spin-restricted Hartree–Fock ones.", "energies": "Single points on those structures in def2-TZVPD, with no counterpoise correction. ωB97M-V is the main method, and each molecule has the spin that is lowest in it. Open shells are unrestricted, and so is a singlet saddle, pair's complex or molecule with a partly filled d shell, where ωB97X-D3(BJ) finds that lower. Those states were tested for stability only in that functional, from which the others start. The d⁰ molecules of Cr, Ru and Os were tested too, unless a doubt says otherwise, but are taken as open shells only where all four functionals prefer that by 8 kJ/mol or more, since exact exchange favours it. Other singlet molecules are restricted and untested. r²SCAN has no exact exchange, and usually puts barriers too low. Spin–orbit coupling is left out, but for the levels of free O, OH and halogen atoms, which are from separate first-order PBE0 runs in our DFT code.", "CCSD(T)": "On restricted Hartree–Fock orbitals with a frozen core, in def2-TZVPP, plus MP2's change on going to def2-QZVPP. It isn't extrapolated to a complete basis. Transition metals' outer s and p shells, and the d shells of Ga to Br and In to I, are correlated in these valence bases with no counterpoise correction, which overbinds their saddles and complexes (by up to 26 kJ/mol, or 39%, in a few tests in MP2).", "thermal_terms": "Ideal gases at 1 bar, of rigid rotors with unscaled harmonic vibrations, each in one conformer. The entropy of modes under about 100 cm⁻¹ is damped by Grimme's formula. All the methods share these terms.", "rates": "Transition-state theory from the free reactants over each saddle, with Eckart's tunnelling. That is in series with their meeting, as hard spheres 5 Å across, and with the products' parting, by detailed balance with such a meeting (or for a single product, with its falling apart at kT/h). They're forward rates, in the limit of high pressure, with any complex in a steady state. An error of 10 kJ/mol changes one eightfold at 300 °C. The shared entropies' error can be tenfold too, and isn't in the spread."}, "known_errors": ["Against measurements on small molecules, ωB97M-V missed three of our five marks. Its reaction enthalpies are off by 7 kJ/mol on average (8%) in 27 cases with no transition metal, which passed, and by 20 (24%) in 14 with one, which missed. Its 16 rates of abstraction are off threefold on average, which passed. Its 12 other rates are off twentyfold, and their changes between like cases by 106%, which missed. The worst are its only two of transition metals: Ti(NMe2)4 with NH3 is ten million times too slow, for no known reason, and Fe(CO)4 with H2, which changes spin, 20,000 times too fast. Its 20 activation energies are off by 7 kJ/mol (42%), which missed. In that order CCSD(T), which lacks that Ti case, is off by 6%, 16%, elevenfold, eightfold and 21%. Four more cases have no calculated rate. Nearly all the rates are of silanes and germanes, and none is of Mo, W, Ru, Rh or Ir, nor of an exchange between centres, a silylation, an addition to an oxo or a transfer of O.", "In 47 random cases with a rate, most of them small, a separate search from other random starts gave one over ten times higher in 1 (2%), by 300,000 times, and over ten times lower in 2.", "DFT refines only the potential's lowest saddle for a stage, unless that fails. "], "molecules": {"SiH(N(CH3)2)(NH2)2": {"spin": "singlet", "reacting_bonds": ["Si–H 1.49 Å, order 0.94"], "charges_e": ["Si +0.42"], "dipole_D": 0.78, "symmetry_number": 1}, "NH3": {"spin": "singlet", "reacting_bonds": ["H–N 1.01 Å, order 1.00"], "dipole_D": 1.7, "symmetry_number": 3}, "Si(N(CH3)2)(NH2)3": {"spin": "singlet", "reacting_bonds": ["Si–N 1.72 Å, order 1.22"], "charges_e": ["Si +0.47"], "dipole_D": 0.53, "symmetry_number": 1}, "H2": {"spin": "singlet", "reacting_bonds": ["H–H 0.76 Å, order 1.00"], "dipole_D": 0.0, "symmetry_number": 2}}, "reaction_enthalpy_at_298_K_kJ_mol": {"ωB97M-V": -60.0, "PW6B95-D3(BJ)": -57.0, "PBE0-D3(BJ)": -54.3, "r²SCAN-D4": -62.5, "CCSD(T)": -59.3, "range": "8.2 kJ/mol, 14% of their mean size", "signs": "agree"}, "of_which_zero_point_kJ_mol": -15.1, "reaction_entropy_at_298_K_J_mol_K": -43.3, "ωB97M-V_reaction_free_energy_at_1_bar_kJ_mol": {"100 °C": -44.0, "200 °C": -40.3, "300 °C": -37.1, "400 °C": -34.2}, "paths": [{"whole_spin": "singlet", "tries": 224, "path": "The lowest found. A lower one may exist.", "stages": [{"saddle_between": "the reactants' complex and the products' complex, by descents on the potential, whose saddle is like this one", "imaginary_mode_cm-1": "1293i", "enthalpy_over_the_free_reactants_at_298_K_kJ_mol": {"ωB97M-V": 139.9, "PW6B95-D3(BJ)": 140.8, "PBE0-D3(BJ)": 129.7, "r²SCAN-D4": 126.5, "CCSD(T)": 149.8, "range": "23.3 kJ/mol, 17% of their mean size", "signs": "agree"}, "of_which_zero_point_kJ_mol": -1.3, "entropy_at_298_K_J_mol_K": -168.8, "parting": ["Si–H 1.92 Å, order 0.47", "H–N 1.20 Å, order 0.50"], "forming": ["Si–N 1.87 Å, order 0.73", "H–H 1.17 Å, order 0.42"], "other_bonds_between_the_two": ["Si–H 1.93 Å, order 0.18"], "charge_on_the_first_reactants_atoms_e": -0.17, "structure_Å": "C 0.00 0.00 0.00; H 0.76 -0.12 0.80; H 0.47 -0.26 -0.96; H -0.79 -0.76 0.20; N -0.52 1.36 -0.03; C -1.18 1.67 1.22; H -0.50 1.53 2.07; H -1.51 2.72 1.24; H -2.08 1.04 1.41; Si -1.17 1.94 -1.57; H -1.88 2.79 -3.13; N 0.24 1.85 -2.51; H 1.13 1.57 -2.13; H 0.24 1.99 -3.51; N -2.64 1.05 -1.66; H -3.22 1.05 -2.48; H -2.81 0.27 -1.04; N -1.54 3.71 -1.13; H -0.74 4.28 -0.86; H -1.81 3.60 -2.29; H -2.34 3.89 -0.54"}]}], "rates": {"°C": [100, 200, 300, 400], "log10_rate_constant_cm3_per_molecule_and_s": {"ωB97M-V": [-34.2, -30.1, -27.4, -25.4], "PW6B95-D3(BJ)": [-34.3, -30.2, -27.4, -25.4], "PBE0-D3(BJ)": [-32.8, -29.0, -26.4, -24.6], "r²SCAN-D4": [-32.3, -28.6, -26.1, -24.3], "CCSD(T)": [-35.6, -31.2, -28.3, -26.1], "range": [3.3, 2.6, 2.2, 1.8]}, "ωB97M-V_log10_chance_per_collision": [-25.0, -20.9, -18.2, -16.3], "ωB97M-V_limited_at_300_°C_by": "a saddle", "ωB97M-V_tunnelling_factor_at_the_highest_saddle": [3.7, 2.1, 1.6, 1.4]}, "run_times": ["search over shapes, conformers and spins, with the learned potential OrbMol-v2, 4 runs (2 to 19 atoms): 12 to 67 s each on 4 vCPUs (AMD EPYC, Intel Xeon).", "ωB97X-D3(BJ) relaxations and vibrations, and single points in four functionals, in PySCF, 2 runs (17 to 19 atoms): 460 to 591 s each on 8 vCPUs (AMD EPYC).", "ωB97X-D3(BJ) relaxations and vibrations, and single points in four functionals, in PySCF, 2 runs (2 to 4 atoms): 8 to 16 s each on 4 vCPUs (AMD EPYC).", "search for a reaction's path, with the learned potential OrbMol-v2, 2 runs (21 atoms): 796 to 837 s each on 16 vCPUs (AMD EPYC).", "ωB97X-D3(BJ) saddle search and vibrations, and single points in four functionals, in PySCF (21 atoms): 1,523 s on 8 vCPUs (AMD EPYC).", "CCSD(T) in a triple-zeta basis, and MP2 in that and a quadruple-zeta one, in PySCF (21 atoms): 1,993 s on 32 vCPUs (AMD EPYC).", "CCSD(T) in a triple-zeta basis, and MP2 in that and a quadruple-zeta one, in PySCF, 2 runs (17 to 19 atoms): 2,103 to 3,287 s each on 16 vCPUs (AMD EPYC).", "CCSD(T) in a triple-zeta basis, and MP2 in that and a quadruple-zeta one, in PySCF, 2 runs (2 to 4 atoms): 4 to 8 s each on 4 vCPUs (AMD EPYC)."]}